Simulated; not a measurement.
{"material": "amorphous Al₆₃Si₃₇ oxynitride with 21% N", "family": "silicate, aluminate and oxynitride glasses", "design": {"Al": 63, "Mg": 0, "Sr": 0, "La": 0, "Y": 0, "Sc": 0, "Ta": 0, "Ti": 0, "nitrogen": 21}, "nominal_atomic_percent": {"Al": 24.95, "Si": 14.65, "O": 47.71, "N": 12.68}, "method": "One small cell of this glass, which a learned potential quenched from the melt. r²SCAN in the DFT code relaxed the atoms without spin, in a cell whose volume the potential had set, and HSE06 was run on the result. A gap lies between a cell's highest filled and lowest empty levels at Γ, so tail and defect states count. The formation energy is from the elements' crystals and O₂ and N₂ molecules, with no correction. The quench is many orders of magnitude faster than any real melt's, and the glass has no hydrogen or pores, so a deposited film may be denser or lighter. This composition may crystallise, unmix or lose nitrogen when it is really melted.", "check_against_measurements": "None of these values has been checked against measurements.", "atoms_in_the_cell": {"Al": 20, "N": 10, "O": 39, "Si": 12}, "shows_crystalline_order": false, "formation_energy_ev_per_atom": -2.605, "r2scan_gap_ev": 3.271, "hse06_gap_ev": 4.18, "relaxation": {"converged": true, "steps": 6, "energy_change_ev": -0.086, "largest_force_left_ev_per_angstrom": 0.047}, "structure_from_the_learned_potential": {"cubic_cell_side_angstrom": 9.914, "positions_angstrom": {"Al": [[3.43, 8.304, 9.251], [4.989, 3.188, 7.452], [8.145, 6.007, 8.083], [6.416, 7.245, 0.453], [2.932, 3.202, 2.771], [2.052, 2.582, 0.278], [5.922, 6.131, 2.988], [5.142, 1.347, 4.369], [3.162, 5.663, 1.102], [6.938, 5.273, 5.711], [1.786, 3.677, 7.179], [1.819, 0.656, 7.7], [9.708, 8.545, 4.238], [8.9, 8.945, 7.388], [4.245, 4.109, 5.049], [4.718, 0.499, 7.459], [1.279, 6.649, 8.442], [2.231, 0.492, 4.276], [1.957, 8.239, 2.006], [6.888, 9.38, 2.367]], "N": [[5.73, 0.551, 1.358], [5.541, 1.712, 8.521], [2.808, 6.765, 2.523], [7.355, 5.568, 3.975], [4.726, 8.663, 6.653], [8.925, 9.444, 5.603], [2.501, 4.044, 1.225], [7.205, 5.754, 9.599], [2.272, 0.003, 6.014], [0.452, 3.041, 6.006]], "O": [[3.312, 9.03, 1.09], [7.809, 8.331, 0.537], [9.019, 6.327, 1.974], [4.969, 4.414, 8.756], [9.462, 7.27, 8.016], [6.07, 7.746, 2.25], [4.824, 1.538, 6.05], [3.148, 1.682, 1.449], [3.286, 0.051, 8.559], [1.315, 9.157, 3.426], [2.657, 4.599, 4.185], [0.576, 8.247, 0.931], [1.135, 5.036, 7.983], [3.422, 3.728, 6.59], [0.508, 1.792, 0.526], [8.271, 4.677, 6.819], [5.219, 7.781, 9.087], [5.183, 5.525, 1.31], [2.763, 7.223, 5.243], [7.901, 1.082, 0.044], [5.755, 4.06, 6.022], [1.74, 2.178, 3.76], [4.494, 2.891, 3.723], [0.054, 0.28, 8.282], [6.74, 6.623, 6.925], [6.761, 0.564, 4.045], [2.347, 7.838, 7.682], [7.194, 8.954, 7.802], [6.439, 3.182, 0.706], [8.598, 8.848, 2.798], [2.027, 2.328, 8.366], [3.92, 0.302, 3.451], [4.713, 5.821, 4.256], [9.793, 6.814, 4.397], [7.819, 2.074, 6.107], [9.769, 4.248, 3.555], [9.132, 1.71, 3.944], [9.026, 2.776, 8.377], [2.584, 6.774, 9.754]], "Si": [[8.88, 3.12, 6.819], [4.099, 0.417, 1.739], [6.331, 1.635, 0.088], [8.162, 0.902, 4.989], [9.037, 7.882, 1.474], [9.318, 1.489, 9.34], [0.309, 2.882, 4.315], [3.066, 6.201, 4.024], [8.989, 5.702, 3.517], [5.962, 7.969, 7.525], [6.015, 4.611, 0.043], [3.06, 8.418, 6.303]]}}, "structure_relaxed_by_dft": {"cubic_cell_side_angstrom": 9.914, "positions_angstrom": {"Al": [[3.433, 8.305, 9.234], [4.981, 3.223, 7.487], [8.158, 5.992, 8.089], [6.388, 7.204, 0.48], [2.942, 3.21, 2.763], [2.046, 2.588, 0.274], [5.936, 6.131, 3.017], [5.16, 1.358, 4.347], [3.136, 5.669, 1.104], [6.924, 5.273, 5.714], [1.769, 3.681, 7.188], [1.816, 0.663, 7.696], [9.721, 8.529, 4.249], [8.89, 8.947, 7.375], [4.235, 4.1, 5.062], [4.742, 0.513, 7.443], [1.285, 6.646, 8.426], [2.235, 0.487, 4.264], [1.949, 8.234, 1.99], [6.919, 9.36, 2.297]], "N": [[5.725, 0.56, 1.352], [5.541, 1.735, 8.519], [2.784, 6.761, 2.521], [7.378, 5.571, 3.987], [4.734, 8.662, 6.647], [8.929, 9.445, 5.597], [2.483, 4.051, 1.225], [7.236, 5.75, 9.615], [2.26, 9.906, 6.009], [0.445, 3.039, 6.013]], "O": [[3.314, 9.024, 1.084], [7.764, 8.348, 0.597], [9.021, 6.316, 1.976], [4.969, 4.446, 8.773], [9.465, 7.274, 7.997], [6.06, 7.74, 2.268], [4.811, 1.529, 6.019], [3.143, 1.676, 1.446], [3.288, 0.058, 8.554], [1.316, 9.158, 3.412], [2.665, 4.61, 4.198], [0.556, 8.237, 0.918], [1.106, 5.027, 8.01], [3.411, 3.732, 6.605], [0.508, 1.776, 0.532], [8.247, 4.653, 6.831], [5.222, 7.78, 9.087], [5.207, 5.565, 1.291], [2.759, 7.222, 5.236], [7.892, 1.082, 0.048], [5.744, 4.061, 6.029], [1.753, 2.183, 3.77], [4.498, 2.906, 3.716], [0.04, 0.285, 8.27], [6.744, 6.612, 6.945], [6.779, 0.585, 4.024], [2.348, 7.841, 7.674], [7.192, 8.959, 7.805], [6.437, 3.19, 0.709], [8.608, 8.817, 2.815], [2.015, 2.326, 8.362], [3.921, 0.302, 3.446], [4.712, 5.827, 4.265], [9.828, 6.8, 4.392], [7.819, 2.057, 6.105], [9.794, 4.25, 3.558], [9.152, 1.717, 3.937], [9.02, 2.769, 8.385], [2.584, 6.778, 9.744]], "Si": [[8.869, 3.101, 6.821], [4.094, 0.416, 1.734], [6.325, 1.652, 0.092], [8.173, 0.907, 4.972], [9.027, 7.864, 1.483], [9.318, 1.486, 9.348], [0.322, 2.888, 4.318], [3.07, 6.203, 4.017], [9.009, 5.699, 3.515], [5.967, 7.961, 7.524], [6.024, 4.62, 0.052], [3.065, 8.415, 6.294]]}}, "run_times": ["a learned potential's quench at 7 K/ps in LAMMPS, 4 melts to a run, 4 runs (399 atoms): 5,958 to 5,985 s each on 4 vCPUs (AMD EPYC).", "a learned potential's quench of 6 small cells in LAMMPS (81 atoms): 235 s on 4 vCPUs (AMD EPYC).", "r²SCAN relaxation, 6 runs (78 to 83 atoms): 18 to 45 s each on 16 vCPUs (AMD EPYC).", "r²SCAN single point, 6 runs (78 to 83 atoms): 7 to 15 s each on 16 vCPUs (AMD EPYC, Intel Xeon).", "HSE06 single point, 6 runs (78 to 83 atoms): 12 to 22 s each on 16 vCPUs (AMD EPYC, Intel Xeon)."]}